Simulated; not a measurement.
{"title": "Diffusion of Ga through ordered Ti₂CN, as an interstitial", "series": ["Ga in conducting nitrides, between the sites", "Guests in ordered Ti₂CN, between the sites"], "method": "Plane-wave PAW DFT in our DFT code, in a neutral periodic cell of the ideal crystal, of fixed size, at 0 K, with no zero-point energy or spin–orbit coupling. The learned potential PET-OMat-S 1.0 proposed starting structures, and gives none of the values. r²SCAN relaxed them with quicker settings: a 2×2×2 k-mesh, a smearing of 0.2 eV, coarser grids, larger cores for a host's late metals, and plane waves that fade out around 390 eV. r²SCAN's energies are single points at those structures, on a 6×6×6 mesh (interpolated from a coarser one) with that cutoff at 510 eV and a search for lower electronic and magnetic states, and are extrapolated from a smearing of 0.1 eV to none. PBEsol, RPBE and optB86b-vdW gave single points on the coarse mesh, with spin only where r²SCAN has moments and with those structures stretched to each one's own lattice, and take r²SCAN's correction for the mesh.", "search": "The potential found 25 forms and tried 73 paths between them. r²SCAN then made 20 relaxations, screened the saddles that could matter by single points, and made 3 climbing-image elastic bands, from bent starts. No saddle's vibrations were calculated. The search lets the guest push out a host atom that stays near, but adds no other defect to the ideal crystal. This is diffusion through the perfect lattice, while in a real film grain boundaries are often much faster.", "definitions": "The migration barrier is the highest saddle of the lowest path found on which the guest can travel without end, over the defect's lowest form. The highest saddle over the guest's own element is the solution energy plus the barrier. The guest comes from orthorhombic (α) Ga. The host's formation energy takes its carbon from diamond. A relaxation volume is by how much the defect would swell the crystal at a fixed shape (which the bulk modulus also assumes), and directions are on the conventional cell's three axes.", "known_errors": "Interstitials' barriers in compounds haven't been checked against measurements. In tests, a final mesh 1.6 times as dense moved 9 barriers by 0.01 eV on average (0.4% of their size, and 0.03 eV at most), and 21 vacancies' formation energies by 0.03 eV on average (1.4% of their size, and 0.13 eV at most). Cells of twice the size moved 14 barriers by 0.09 eV on average (3.0% of their size, and 0.39 eV at most), and 12 vacancies' formation energies by 0.07 eV on average (2.3% of their size, and 0.29 eV at most). VASP in our DFT code's place moved 7 barriers by 0.01 eV on average (0.3% of their size, and 0.02 eV at most), and 4 vacancies' formation energies by 0.01 eV on average (0.3% of their size, and 0.02 eV at most). The search can miss a lower path or form. Of 53 routes that a test searched again, twice as hard and with other potentials, 4 ended with a saddle or a resting form over 0.1 eV lower, and 2 with one that much higher, by up to 23% of the barrier. ", "host": {"name": "ordered Ti₂CN", "structure": "rock salt with C and N in the γ-LiFeO₂ order, as a model of the random alloy", "space_group": "I4_1/amd (141)", "r²SCAN lattice constants, Å": [4.272, 4.272, 8.582], "r²SCAN bulk modulus, GPa": 280, "supercell": "128 sites, at least 12.08 Å from their images", "formation energy, eV per atom": {"r²SCAN": -1.54, "PBEsol": -1.47, "RPBE": -1.24, "optB86b-vdW": -1.49}, "r²SCAN mean Bader charges, e": {"Ti": 1.83, "C": -1.9, "N": -1.76}}, "values": {"migration barrier, eV": {"r²SCAN": 1.18, "PBEsol": 1.57, "RPBE": 1.36, "optB86b-vdW": 1.44}, "solution energy, eV": {"r²SCAN": 8.99, "PBEsol": 8.5, "RPBE": 8.39, "optB86b-vdW": 8.57}, "highest saddle over the guest's own element, eV": {"r²SCAN": 10.17, "PBEsol": 10.07, "RPBE": 9.75, "optB86b-vdW": 10.01}, "directions": "That barrier is for travel along [1 0 0] or any equivalent.", "migration barrier in all three dimensions, eV": {"r²SCAN": 1.99, "PBEsol": 2.26, "RPBE": 2.06, "optB86b-vdW": 2.14}, "agreement": "r²SCAN, PBEsol, RPBE and optB86b-vdW put the migration barrier from 1.18 to 1.57 eV, a spread of 33% of r²SCAN's value."}, "rates": {"about": "Each is log₁₀ of a rate in s⁻¹, as ν exp(−E/kT) with that functional's energy. ν is 4.2 THz, the frequency in a sine-shaped well of the limiting hop's r²SCAN height, length and mass. That leaves out the entropy and the number of equivalent hops, which can add two or more decades, and an error of 0.1 eV is 0.75 decades at 400 °C.", "one interstitial's passages over the highest saddle": {"100 °C": {"r²SCAN": -3.4, "PBEsol": -8.6, "RPBE": -5.7, "optB86b-vdW": -6.9}, "400 °C": {"r²SCAN": 3.8, "PBEsol": 0.9, "RPBE": 2.5, "optB86b-vdW": 1.8}, "800 °C": {"r²SCAN": 7.1, "PBEsol": 5.3, "RPBE": 6.3, "optB86b-vdW": 5.8}}}, "the lowest form, in r²SCAN": {"form": "The guest is on a site of N, 0.06 Å from its centre. An atom of N (3.3 Å from the guest) stands on a site of C. An atom of C (1.9 Å from the guest) lies off the sites, 1.42 Å from an atom of C.", "guest's nearest atoms' distances, Å": {"C": [1.87], "Ti": [2.33, 2.34, 2.35, 2.37, 2.42]}, "guest's Bader charge, e": -0.41, "guest's Bader volume, Å³": 13.8, "guest's moment, μB": 0.0, "relaxation volume, Å³": 21.0, "atoms around the guest (x y z from it, Å)": "C 1.25 0.70 -1.19; Ti -0.02 -2.33 0.04; Ti 0.00 0.07 2.33; Ti -2.35 0.06 -0.01; Ti 0.09 2.36 -0.07; Ti -0.15 -0.06 -2.41; Ti 2.44 -0.04 0.21; C 2.10 0.07 -2.13; C -2.15 -2.10 0.00; C 2.16 -2.09 0.02; C 0.00 -2.10 2.16; N -0.02 -2.10 -2.18; N -2.14 0.06 2.16; C -2.12 2.21 -0.01; C 0.02 2.21 2.14; C -2.19 0.05 -2.17; N 2.18 0.06 2.21; N -0.10 2.33 -2.27; N 2.27 2.35 0.13"}, "the highest saddle, in r²SCAN": {"on a hop in which": "the guest moves 2.14 Å", "guest's nearest atoms' distances, Å": {"N": [1.81], "C": [1.85, 2.22, 2.22], "Ti": [2.13, 2.33]}, "guest's Bader charge, e": 0.98, "guest's Bader volume, Å³": 8.7, "guest's moment, μB": 0.0, "relaxation volume, Å³": 21.9, "atoms around the guest (x y z from it, Å)": "N -1.66 0.00 -0.73; C 0.73 0.00 1.70; Ti 1.54 0.00 -1.47; C 0.75 1.96 -0.72; C 0.75 -1.97 -0.72; Ti -1.57 0.00 1.72; Ti 0.73 2.15 1.49; Ti 0.73 -2.15 1.48; Ti -1.47 2.18 -0.74; Ti -1.47 -2.18 -0.74; N -1.44 2.12 1.50; N -1.44 -2.12 1.50; N 0.63 0.00 -3.10; N 3.17 0.00 -0.59; Ti -1.46 0.00 -2.91; Ti 2.90 0.00 1.53"}, "path": {"about": "Energies here are r²SCAN's with the quicker settings, over form A, which is the lowest with the final ones. These hops can be repeated without end, and each round advances the guest by 2.14 Å along [1 0 0] on average.", "forms": {"A": {"energy, eV": 0.0, "form": "The guest is on a site of N, 0.06 Å from its centre. An atom of N (3.3 Å from the guest) stands on a site of C. An atom of C (1.9 Å from the guest) lies off the sites, 1.42 Å from an atom of C."}, "B": {"energy, eV": -0.04, "form": "The guest lies off the sites, 1.82 Å from the nearest."}}, "hops": [{"from": "B", "to": "B", "in which": "the guest moves 2.14 Å", "top, eV": 1.16}]}, "run_times": ["r²SCAN relaxation of the perfect supercell, in our DFT code (128 atoms): 63 s on 16 vCPUs (AMD EPYC).", "r²SCAN single points at the full cutoff, on the fine mesh with a search for lower electronic states, and on the coarse mesh, in our DFT code (128 atoms): 909 s on 16 vCPUs (AMD EPYC).", "single points in PBEsol, RPBE, optB86b-vdW, in our DFT code (128 atoms): 143 s on 8 vCPUs (AMD EPYC).", "relaxations of a reference crystal or molecule in each functional, in our DFT code, 10 runs (2 to 8 atoms): 5 to 119 s each on 8 vCPUs (AMD EPYC).", "a search for forms and paths with the learned potential PET-OMat-S 1.0, which only proposes structures, 2 runs (129 atoms): 1,116 to 1,456 s each on 8 vCPUs (AMD EPYC).", "a stretch of the search for the lowest path, which is many r²SCAN relaxations and elastic bands, in our DFT code (129 atoms): 118 s on one H100.", "r²SCAN single points at the full cutoff, on the fine mesh with a search for lower electronic states, and on the coarse mesh, in our DFT code, 4 runs (129 atoms): 40 to 42 s each on one H100.", "single points in PBEsol, RPBE, optB86b-vdW, in our DFT code (129 atoms): 29 s on one H100."]}